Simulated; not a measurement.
{"film": "amorphous In–Ga–Zn oxide (In:Ga:Zn = 2:1:2)", "defect": "one added Cl", "method": "Plane-wave PAW DFT in our DFT code, at the one k-point (¼, ¼, ¼) and at the film's own fixed lattice. r²SCAN found the structures, with the middle of a smooth cutoff at 330 eV in the searches and then at 540 eV. HSE06, DD-PBE0 and HISS are single points at those structures, at 510 eV. DD-PBE0 has 1/ε∞ = 0.265 of exact exchange, by the film's calculated ε∞, and HISS is a double range-separated hybrid. An even number of electrons was relaxed without spin, and then tested for a lower magnetic state in r²SCAN, but not in the hybrids. \"HSE06, relaxed\" is no single point, but has each structure converged again in HSE06. At each charge DFT relaxed starting structures about the site. Where a first round of those gave a form of the wanted sort, with an even number of electrons, a learned potential proposed more. The lowest form of that sort was taken, which needn't be the lowest in the cell. Where hops were searched, it then settled, step by step, into any lower minimum that it reaches with its charge kept, either over less than 0.2 eV or, if that minimum is no hop away, by a way no higher than its lowest hop. The film wasn't annealed about it. Only the ion Cl⁻ was searched, between the film's atoms or in the place of an O that it pushes out. The first starts lay within about 3.5 Å of the chosen O, and were followed wherever they relaxed to. A hop moves the defect by over 1.5 Å, or changes which anions are bonded to each other. It keeps its charge all the way, and in r²SCAN has a barrier back of at least 0.15 eV. Ways on which the charge leaves for a band weren't aimed at, and don't count. A move of under 2.5 Å counts only if the ion both loses a metal and gains one. Changing places with an O was hardly searched. A hop may only cross the void that it's in, and leaving that can take several times as much, so the lowest doesn't show how mobile it is. A hop's barrier is r²SCAN's highest saddle over the start, with no zero-point energy or correction for images. Where it has several, those within 0.1 eV of that one were tested too, and some lower ones, as where its prefactor is large. Its rate adds the waiting time over any of them that lengthens the wait by a quarter or more in some method. An untested one may still be the slowest. A rate is along that one way, and counts no time in any minimum but the start. A hop's end may fall further. A single hop may be undone, so these aren't the activation energies of diffusion. Rates are from harmonic transition-state theory with quantum modes and no thermal expansion, times Skodje and Truhlar's tunnelling factor for a parabolic barrier. A prefactor is one saddle's rate divided by exp(−barrier/kT), so it includes the zero-point energy, which the barrier leaves out. Every method's rate has r²SCAN's prefactor, in which any other mode within 15 cm⁻¹ of zero counts as 15. A hop is a site's lowest of its sort in r²SCAN, even where the defect would sooner ionise. A site has no value where none of that sort was converged, and may have none where its search suggests a lower one, so those that have one needn't be typical. Nor has it one in a method in which the hop is shallow, with a filled level at its start or a counted saddle over the conduction edge or within 0.3 eV of it. Of a site's hops that end with the same sort of bonds among anions, only the lowest counts, and none does where a lower way was left unjoined. Two sites that lead to one form and hop count once. Each quantity is over the sites that have it in all the methods shown, if there are at least four, and a method that lacks over a fifth of its sites isn't shown. Any groups are by the metals about the defect's anion at the start.", "film's_making": "The film is modelled by 7 cubic, periodic and stoichiometric cells of 161 atoms, with no surface and no hydrogen of their own. A learned potential cooled each from a melt, at 10 K/ps from 1,900 to 700 K, at no pressure. 1 more of this film's cells was dropped for beginning to crystallise. r²SCAN relaxed the cells to zero pressure, though a cube keeps a shear stress of about 1 GPa, and aged them: it put a vacancy (neutral, and +2) or a proton at each O, or a hydride beside each metal atom, relaxed, undid that and relaxed again, and kept any form that was over 0.04 eV lower with no O–O or metal–metal bond. A wider search can still find lower ones. A sputtered or ALD film isn't made so, and its structure may differ.", "known_errors": {"hops": "At 14 sites of seven such defects in two compositions, r²SCAN's search was repeated with about twice the starts and paths. Two, of F and Cl in an O's place, found lower starts and hadn't ended. Of the others' 14 lowest barriers, eight stayed within 0.05 eV, and six fell, by 3 to 23%, so a lower hop is often missed. Converged again in cells four times as large, in r²SCAN at the lower cutoff, 13 barriers moved by 0.06 eV (root mean square; 4% of their mean), and one of them by about 20%. Another, which moves 26 atoms, didn't converge there. At the same structures, 94 r²SCAN barriers, none of them O₂'s, differed in VASP by 0.05 eV (root mean square; 4% of their mean), and the oxide ion's by 9%. Against the RPA at the same structures, 131 barriers of F, Cl, N₂ and the oxide ion differed by 8% in r²SCAN, 4% in HSE06, 5% in DD-PBE0 and 14% in HISS (root mean squares, over their mean of 1.3 eV). These defects' prefactors weren't tested, and nor was the harmonic approximation."}, "lab_check": {"hops": "We know of no measured barrier or rate that is surely this defect's, so these values are unchecked."}, "density_g/cm³": 6.03, "sites": "7 in 7 cells, each an O that was chosen at random, apart from its cell's others", "of_which_are_in_a_lower_form_of_their_cell,_to_which_the_defect_led,_and_needn't_be_typical": 1, "sites_at_which_a_hop_was_found,_by_charge": {"−1": 7}, "the barrier of the lowest hop found at charge −1 (Cl moves to another place), in eV": {"sites": 6, "mean": {"r²SCAN": 1.32, "HSE06": 1.33, "DD-PBE0": 1.34, "HISS": 1.42, "HSE06, relaxed": 1.34}, "standard_deviation": {"r²SCAN": 0.41, "HSE06": 0.38, "DD-PBE0": 0.38, "HISS": 0.39, "HSE06, relaxed": 0.38}, "least": {"r²SCAN": 0.78, "HSE06": 0.84, "DD-PBE0": 0.83, "HISS": 0.87, "HSE06, relaxed": 0.85}, "most": {"r²SCAN": 1.88, "HSE06": 1.92, "DD-PBE0": 1.93, "HISS": 2.04, "HSE06, relaxed": 1.92}}, "log10 of the rate per second of the lowest hop found at charge −1 (Cl moves to another place), at 100 °C": {"sites": 6, "mean": {"r²SCAN": -4.8, "HSE06": -5.0, "DD-PBE0": -5.1, "HISS": -6.5, "HSE06, relaxed": -5.1}, "standard_deviation": {"r²SCAN": 6.1, "HSE06": 5.5, "DD-PBE0": 5.5, "HISS": 5.4, "HSE06, relaxed": 5.5}}, "log10 of the rate per second of the lowest hop found at charge −1 (Cl moves to another place), at 250 °C": {"sites": 6, "mean": {"r²SCAN": 0.3, "HSE06": 0.1, "DD-PBE0": 0.1, "HISS": -0.9, "HSE06, relaxed": 0.1}, "standard_deviation": {"r²SCAN": 4.5, "HSE06": 4.1, "DD-PBE0": 4.1, "HISS": 4.0, "HSE06, relaxed": 4.1}}, "log10 of the rate per second of the lowest hop found at charge −1 (Cl moves to another place), at 400 °C": {"sites": 6, "mean": {"r²SCAN": 3.1, "HSE06": 3.0, "DD-PBE0": 3.0, "HISS": 2.3, "HSE06, relaxed": 3.0}, "standard_deviation": {"r²SCAN": 3.7, "HSE06": 3.3, "DD-PBE0": 3.3, "HISS": 3.2, "HSE06, relaxed": 3.3}}}